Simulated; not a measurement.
{"series": "Pairs of Sb on a site of Si with a defect on a site of Si in SiGe ordered as zinc blende, at the charge 0", "what_changes": "the partner", "about": "These values are gathered from the members' own records, and the series may have further members that aren't given here. A pair of members is compared in the methods that have both. The methods disagree on it if two put it in opposite orders, each by more than any stated margin, and it's otherwise too close to tell if one is within that margin. Signs are counted likewise. A percentage is null where the mean size is within the margin. Agreement between methods doesn't show that they're right.", "quantities": [{"quantity": "the relaxation volume, in Å³", "methods_and_checks": ["Plane-wave PAW DFT, from supercells' stresses, with each method on its own lattice. Against measurements, and as a share of their mean size, HSE06 missed the volumes of 12 dopants in Si, Ge, GaAs and diamond by 20% on average, the pressure shifts of 16 levels in Si, Ge, GaAs and InP by 19%, and the traceless dipoles of 6 defects in Si and diamond by 26%, with every clear sign right. Most of those levels' shifts are largely the band's own. No other host was checked, and so no oxide or nitride."], "members": [{"member": "B on a site of Si", "HSE06": -4.9, "DD-r²SCAN": -4.3, "r²SCAN": -4.2}, {"member": "Ga on a site of Si", "HSE06": 16.5, "DD-r²SCAN": 16.1, "r²SCAN": 16.4}], "agreement": {"margin": 0.7, "all methods": {"on_each_member's_sign": {"agree": 2, "disagree": 0}, "on_each_pair's_order": {"agree": 1, "disagree": 0}}, "DD-r²SCAN against HSE06": {"on_each_member's_sign": {"agree": 2, "disagree": 0}, "on_each_pair's_order": {"agree": 1, "disagree": 0}, "mean_difference": 0.1, "mean_absolute_difference_as_percent_of_the_mean_size": 4.7, "mean_absolute_difference_in_changes_between_members_as_percent_of_their_mean_size": 4.7}, "r²SCAN against HSE06": {"on_each_member's_sign": {"agree": 2, "disagree": 0}, "on_each_pair's_order": {"agree": 1, "disagree": 0}, "mean_difference": 0.3, "mean_absolute_difference_as_percent_of_the_mean_size": 3.7, "mean_absolute_difference_in_changes_between_members_as_percent_of_their_mean_size": 3.7}}}]}